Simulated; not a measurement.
{"material": "P6₃/mmc Pt₂B(10-10) on Fd-3m ZnGa₂O₄(111)", "family": "metals on semiconductors and insulators", "design": {"substrate": "ZnGa2O4", "film": "Pt2B", "fit": 1}, "method": "One abrupt interface between two stoichiometric slabs in vacuum, at 0 K, with the film strained to the substrate. Indices are on the axes of each space group's standard setting. Each crystal was relaxed beforehand in r²SCAN+rVV10 in VASP. The learned potential PET-MAD ranked its faces and endings, and with D3 chose the arrangement, and but for magnetic metals and some other magnets set the film's thinning and inner displacements and each slab's far face, which DFT holds as they are. r²SCAN+rVV10 in our DFT code (PAW, 480 eV, dipole correction) relaxed up to 6 Å on each side of the interface, and the same atoms of each slab alone, for up to three pairs of endings. The values are those of the pair with the highest work of separation less the cost of its two cuts, which is the potential's less what the bare slabs gain in DFT. Band edges are those of the unstrained bulk crystals in HSE06, plus any spin–orbit shift from r²SCAN in VASP, lined up by the atoms' potentials in each slab's middle, and followed to the interface along any field there.", "check_against_measurements": {"summary": "The barriers were compared with published measurements on 249 pairs, whatever face was measured and with a pair's two barriers related by its measured gap, and were 0.45 eV off for electrons and 0.53 for holes (root mean square), with the largest misses on wide gaps. Their differences between two substrates under one metal beat predicting none, though for electrons only narrowly without the gaps of over 5 eV, but those between two metals on one substrate didn't: they were 0.44 eV off against 0.38, though 70% of those measured at 0.2 eV or more had the right sign. The works were compared with those of 62 pairs, mostly from liquid drops on ceramics or glass and then raised by 28% (the median by which the solid metals' calculated surface energies exceed their liquids' measured surface tensions), and were 0.76 J/m² too high on average, most of all on nitrides, SiC and diamond, and their differences were worse than predicting none (1.04 against 0.54 J/m²). The dipole is unchecked. Where two metals' barriers were calculated to differ by 0.65 eV or more, the measured difference was typically a third of that, so a ranking of metals is the calculation's, and may not hold in real contacts. The 25 electron barriers that were calculated at 0.6 eV or less, with 1.5 eV or more for holes, were 0.5 eV too low on average. About a fifth of the library was added after this comparison: most of its magnets, ordered alloys and semimetals, every crystal of over 24 atoms, and those with Pr, Nd or a noble gas. Eleven electron barriers with those metals, seven of them Cr's, were then 0.77 eV off, or 0.43 without Cr on BN, which was 2.2 eV too low. Three more were stopped unfinished.", "properties": {"electron barrier": {"bar": "missed, with an error in a change of substrate of 0.63 eV, against a bar of 0.40 and 1.31 for predicting no change", "least_change_taken_as_resolved": "0.65 eV"}, "hole barrier": {"bar": "missed, with an error in a change of substrate of 0.80 eV, against a bar of 0.40 and 1.71 for predicting no change", "least_change_taken_as_resolved": "0.8 eV"}}, "failed": {"a barrier's change between two metals on one substrate": "an error of 0.44 eV, against a bar of 0.40 and 0.38 for predicting no change", "work of separation": "an error in a change of 1.04 J/m², against a bar of 0.45 and 0.54 for predicting no change"}}, "known_limit": "Against measurements of liquid metals on crystals with a gap, this method's works of separation did worse than predicting no change. They are those of ideal, clean faces, and can be many times the measured ones, above all on diamond, SiC and nitrides. Our DFT code often warns that a k-mesh, which is shifted off Γ, lacks the crystal's symmetry. For 107 bulk crystals with that warning, the HSE06 gaps were within 0.1 eV of VASP's. Its effect on the slabs is untested.", "warnings": ["Nothing tests how far the two crystals would react in time, or whether this interface could be grown. Other faces, endings or oxygen contents can give very different values."], "caution": "Some of these results are doubtful; see the notes after them.", "substrate": {"formula": "ZnGa2O4", "space_group": "Fd-3m", "lattice_lengths_A": [8.322, 8.322, 8.322], "face": "(111)", "cells_in_the_ending": 2, "outer_planes_before_relaxing": "Ga, Zn₂ at 0.6 Å, O₈ at 1.3 Å, Ga₆ at 2.4 Å", "on_the_relaxed_bare_face": "each element's outermost atom lies at a depth of 0.0 Å for Ga, 0.7 Å for Zn and 0.8 Å for O", "hse06_gap_eV": 4.42, "r2scan_rvv10_gap_without_spin_orbit_coupling_eV": 3.2, "spin_orbit_coupling_included": true, "bare_ionisation_energy_eV": 6.49, "bare_electron_affinity_eV": 2.07}, "film": {"formula": "Pt2B", "space_group": "P6_3/mmc", "lattice_lengths_A": [2.923, 2.923, 10.326], "face": "(10-10)", "cells_in_the_ending": 1, "outer_planes_before_relaxing": "Pt₂B, Pt₂B at 0.8 Å, Pt₂B at 2.5 Å", "on_the_relaxed_bare_face": "each element's outermost atom lies at a depth of 0.0 Å for B and 0.4 Å for Pt", "note": "The lattice lengths are the unstrained crystal's, and the bare levels the strained film's.", "bare_work_function_eV": 5.51}, "fit": "2 cells of Pt₂B(10-10) on 2 of ZnGa₂O₄(111), with [1-210] along [1-10], in 60.0 Å² and 172 atoms; the film is strained by +0.7% and −1.3% in the plane and +0.5% along its normal", "values": {"electron_barrier_eV": 1.04, "hole_barrier_eV": 3.38, "work_of_separation_J_per_m2": 2.88, "shortest_distance_across_A": 1.34, "interface_dipole_eV": 2.41}, "standard_errors": {"electron_barrier_eV": 0.14, "hole_barrier_eV": 0.14, "interface_dipole_eV": 0.14}, "definitions": {"electron_barrier_eV": "The substrate's conduction edge less the Fermi level.", "hole_barrier_eV": "The Fermi level less the substrate's valence edge.", "work_of_separation_J_per_m2": "The energy to part the interface into two relaxed slabs, with the film still strained.", "shortest_distance_across_A": "The shortest distance between an atom of the substrate and one of the film.", "interface_dipole_eV": "How far joining raises the film's levels against the substrate's, from where a common vacuum level puts them.", "standard_errors": "Rough allowances for tied endings, a field in a slab, charge in r²SCAN's bands or a semimetal's gap on the k-mesh. They aren't statistical, and leave out the method's own error."}, "search": ["the learned potential PET-MAD, with D3's dispersion, relaxed 32 placings, and has a work of separation of 2.90 J/m² for this one", "ZnGa₂O₄(111) is made neutral by a partly filled outer plane, and ends, before relaxing and in 2 cells of its face, in Ga, Zn₂ at 0.6 Å, O₈ at 1.3 Å, Ga₆ at 2.4 Å", "Pt₂B ends, before relaxing and in one cell of its face, in Pt₂B, Pt₂B at 0.8 Å, Pt₂B at 2.5 Å"], "other_endings": [], "bonding": "shortest distance across 1.34 Å (B–O, the film's atom first); contacts within 1.17 times their covalent radii and 0.7 Å of both atoms' shortest: B–O 3.3 per nm² at 1.34–1.36 Å, Pt–Ga 3.3 per nm² at 2.42–2.50 Å, Pt–Zn 11.7 per nm² at 2.60–2.99 Å", "structure": {"cell_A": [[-2.942, 5.096, 0.0], [-8.827, -5.096, 0.0], [0.0, 0.0, 44.8]], "symbols": "Ga Zn Zn O O O O O O O O Ga Ga Ga Ga Ga Ga O O O O O O O O Zn Zn Ga Ga Zn Zn O O O O O O O O Ga Ga Ga Ga Ga Ga O O O O O O O O Zn Zn Ga Ga Zn Zn O O O O O O O O Ga Ga Ga Ga Ga Ga O O O O O O O O Zn Zn Ga Ga Zn Zn O O O O O O O O Ga Ga Ga Ga Ga Ga O O O O O O O O Zn Zn Ga Pt Pt B Pt Pt B Pt Pt B Pt Pt B Pt Pt B Pt Pt B Pt Pt B Pt Pt B Pt Pt B Pt Pt B Pt Pt B Pt Pt B Pt Pt B Pt Pt B Pt Pt B Pt Pt B Pt Pt B Pt Pt B Pt Pt B Pt Pt B", "substrate_atoms": 112, "positions_from_the_learned_potential_A": [[-5.89, 3.39, 6.76], [-8.92, 1.65, 7.46], [-2.86, 1.74, 7.5], [-7.44, -2.47, 7.78], [-7.25, 2.6, 7.62], [-8.8, -0.12, 7.78], [-4.54, 2.58, 7.62], [-10.18, -2.48, 7.83], [-2.98, -0.13, 7.61], [-0.04, -0.02, 7.92], [-5.85, 0.02, 7.93], [-4.49, -0.83, 8.96], [-4.32, 4.3, 8.99], [-5.91, 1.62, 8.96], [-10.25, -0.83, 8.77], [-7.38, -0.87, 8.76], [-8.79, -3.37, 8.77], [-2.94, -1.69, 9.81], [-8.81, -1.69, 9.91], [-7.22, 0.8, 10.09], [-10.45, 0.76, 10.05], [-5.86, -1.56, 10.09], [-1.37, 0.77, 10.09], [-4.5, 0.8, 10.07], [-2.96, 3.53, 10.09], [-5.93, -3.42, 10.72], [-2.9, 1.72, 10.75], [-8.79, -5.08, 11.29], [-5.92, -0.02, 11.32], [-5.88, 3.4, 11.9], [-8.84, -1.7, 11.84], [-4.55, -0.77, 12.57], [-1.34, -0.77, 12.57], [-5.88, 1.54, 12.57], [-10.43, -0.77, 12.57], [-7.22, -0.77, 12.57], [-8.83, -3.55, 12.57], [-8.83, 1.7, 12.68], [-2.94, 1.7, 12.68], [-1.47, 0.85, 13.72], [-7.36, -4.25, 13.72], [-2.94, 3.4, 13.72], [-7.36, 0.85, 13.72], [-4.41, 0.85, 13.72], [-5.88, -1.7, 13.72], [-8.83, -5.1, 14.75], [-5.88, 0.0, 14.75], [-4.28, 2.47, 14.86], [-4.55, -2.63, 14.86], [-2.94, 0.16, 14.86], [-7.22, -2.63, 14.86], [-1.61, 2.47, 14.86], [-8.83, 0.16, 14.86], [-5.88, 3.4, 15.52], [-8.83, -1.7, 15.52], [-5.88, -3.4, 16.12], [-2.94, 1.7, 16.12], [-8.83, -5.1, 16.72], [-5.88, 0.0, 16.72], [-1.61, 0.93, 17.37], [-7.22, -4.17, 17.37], [-2.94, 3.24, 17.37], [-7.49, 0.93, 17.37], [-4.28, 0.93, 17.37], [-5.88, -1.85, 17.37], [-5.88, 3.4, 17.48], [-8.83, -1.7, 17.48], [-7.36, -2.55, 18.52], [-4.41, -2.55, 18.52], [-8.83, 0.0, 18.52], [-4.41, 2.55, 18.52], [-1.47, 2.55, 18.52], [-2.94, -0.0, 18.52], [-5.88, -3.4, 19.56], [-2.94, 1.7, 19.56], [-10.16, -0.93, 19.67], [-1.61, -0.93, 19.67], [-8.83, -3.24, 19.67], [-4.28, -0.93, 19.67], [-7.49, -0.93, 19.67], [-5.88, 1.85, 19.67], [-2.95, 5.09, 20.3], [-5.88, 0.01, 20.25], [-2.93, -1.69, 20.9], [-8.85, -1.71, 20.91], [-5.92, -3.41, 21.53], [-2.95, 1.69, 21.52], [-7.55, -2.49, 22.25], [-4.3, -2.48, 22.12], [-8.88, -0.18, 22.25], [-4.54, 2.63, 22.13], [-10.15, -2.47, 22.19], [-2.93, -0.16, 22.15], [-11.73, -0.0, 22.28], [-5.87, -0.0, 22.22], [-4.38, -0.86, 23.25], [-4.41, 4.22, 23.39], [-5.86, 1.72, 23.23], [-10.39, -0.89, 23.34], [-7.32, -0.82, 23.21], [-8.91, -3.47, 23.32], [-5.9, 3.36, 24.31], [-8.9, -1.63, 24.54], [-7.23, 0.77, 24.37], [-7.49, -4.23, 24.55], [-5.9, -1.55, 24.37], [-1.36, 0.76, 24.39], [-4.55, 0.75, 24.38], [-2.94, 3.41, 24.36], [-5.34, -3.05, 25.51], [-2.9, 1.59, 25.08], [-5.88, 0.03, 25.54], [-7.89, -4.29, 37.7], [-1.44, -0.58, 37.7], [-4.67, -2.43, 37.62], [-8.06, 0.7, 37.19], [-5.69, 2.08, 37.2], [-2.46, 3.93, 38.04], [-10.07, -0.46, 35.27], [-3.68, 3.23, 35.27], [-6.88, 1.39, 35.42], [-7.31, -0.56, 34.53], [-4.97, 0.79, 34.54], [-1.73, 2.66, 34.59], [-7.88, -4.31, 32.83], [-1.45, -0.56, 32.82], [-4.67, -2.43, 32.83], [-8.07, 0.72, 31.98], [-5.68, 2.06, 31.98], [-2.46, 3.94, 31.98], [-10.09, -0.47, 30.22], [-3.57, 3.32, 30.18], [-6.9, 1.36, 30.25], [-7.36, -0.6, 29.51], [-4.88, 0.9, 29.62], [-1.66, 2.67, 29.34], [-7.79, -2.57, 27.28], [-0.34, 0.2, 27.26], [-3.44, -1.71, 27.47], [-6.77, 1.33, 27.49], [-4.67, 3.13, 26.46], [-7.52, -4.16, 25.88], [-9.36, -1.75, 37.7], [-2.91, 1.97, 37.7], [-6.14, 0.12, 37.62], [-6.59, -1.85, 37.19], [-4.22, -0.47, 37.2], [-0.99, 1.38, 38.04], [-8.6, -3.01, 35.27], [-2.21, 0.68, 35.27], [-5.41, -1.16, 35.42], [-5.84, -3.1, 34.53], [-3.5, -1.76, 34.54], [-0.26, 0.11, 34.59], [-9.36, -1.76, 32.83], [-2.92, 1.99, 32.82], [-6.14, 0.12, 32.83], [-6.6, -1.83, 31.98], [-4.21, -0.49, 31.98], [-0.99, 1.39, 31.98], [-8.61, -3.02, 30.22], [-2.09, 0.74, 30.24], [-5.43, -1.2, 30.22], [-5.9, -3.18, 29.51], [-3.44, -1.74, 29.6], [-0.15, 0.16, 29.27], [-9.22, 0.0, 27.26], [-1.88, 2.81, 27.34], [-4.55, 1.66, 27.74], [-5.44, -1.22, 27.54], [-3.03, 0.35, 27.51], [-8.84, -1.52, 25.89]], "relaxed_positions_A": [[-5.89, 3.39, 6.76], [-8.92, 1.65, 7.46], [-2.86, 1.74, 7.5], [-7.44, -2.47, 7.78], [-7.25, 2.6, 7.62], [-8.8, -0.12, 7.78], [-4.54, 2.58, 7.62], [-10.18, -2.48, 7.83], [-2.98, -0.13, 7.61], [-0.04, -0.02, 7.92], [-5.85, 0.02, 7.93], [-4.49, -0.83, 8.96], [-4.32, 4.3, 8.99], [-5.91, 1.62, 8.96], [-10.25, -0.83, 8.77], [-7.38, -0.87, 8.76], [-8.79, -3.37, 8.77], [-2.94, -1.69, 9.81], [-8.81, -1.69, 9.91], [-7.22, 0.8, 10.09], [-10.45, 0.76, 10.05], [-5.86, -1.56, 10.09], [-1.37, 0.77, 10.09], [-4.5, 0.8, 10.07], [-2.96, 3.53, 10.09], [-5.93, -3.42, 10.72], [-2.9, 1.72, 10.75], [-8.79, -5.08, 11.29], [-5.92, -0.02, 11.32], [-5.88, 3.4, 11.9], [-8.84, -1.7, 11.84], [-4.55, -0.77, 12.57], [-1.34, -0.77, 12.57], [-5.88, 1.54, 12.57], [-10.43, -0.77, 12.57], [-7.22, -0.77, 12.57], [-8.83, -3.55, 12.57], [-8.83, 1.7, 12.68], [-2.94, 1.7, 12.68], [-1.47, 0.85, 13.72], [-7.36, -4.25, 13.72], [-2.94, 3.4, 13.72], [-7.36, 0.85, 13.72], [-4.41, 0.85, 13.72], [-5.88, -1.7, 13.72], [-8.83, -5.1, 14.75], [-5.88, 0.0, 14.75], [-4.28, 2.47, 14.86], [-4.55, -2.63, 14.86], [-2.94, 0.16, 14.86], [-7.22, -2.63, 14.86], [-1.61, 2.47, 14.86], [-8.83, 0.16, 14.86], [-5.88, 3.4, 15.52], [-8.83, -1.7, 15.52], [-5.88, -3.4, 16.12], [-2.94, 1.7, 16.12], [-8.83, -5.1, 16.72], [-5.88, 0.0, 16.72], [-1.61, 0.93, 17.37], [-7.22, -4.17, 17.37], [-2.94, 3.24, 17.37], [-7.49, 0.93, 17.37], [-4.28, 0.93, 17.37], [-5.88, -1.85, 17.37], [-5.88, 3.4, 17.48], [-8.83, -1.7, 17.48], [-7.36, -2.55, 18.52], [-4.41, -2.55, 18.52], [-8.83, 0.0, 18.52], [-4.41, 2.55, 18.52], [-1.47, 2.55, 18.52], [-2.94, 0.0, 18.52], [-5.88, -3.4, 19.56], [-2.94, 1.7, 19.56], [-10.16, -0.93, 19.67], [-1.61, -0.93, 19.67], [-8.83, -3.24, 19.67], [-4.28, -0.93, 19.67], [-7.49, -0.93, 19.67], [-5.88, 1.85, 19.67], [-2.95, 5.09, 20.3], [-5.88, 0.0, 20.26], [-2.94, -1.7, 20.89], [-8.85, -1.71, 20.92], [-5.92, -3.42, 21.54], [-2.95, 1.68, 21.52], [-7.55, -2.49, 22.26], [-4.3, -2.49, 22.12], [-8.88, -0.19, 22.26], [-4.55, 2.62, 22.12], [-10.16, -2.47, 22.19], [-2.94, -0.17, 22.14], [-11.73, -0.0, 22.29], [-5.89, -0.01, 22.22], [-4.39, -0.87, 23.25], [-4.42, 4.22, 23.36], [-5.87, 1.71, 23.23], [-10.4, -0.9, 23.36], [-7.33, -0.82, 23.23], [-8.92, -3.47, 23.33], [-5.9, 3.35, 24.29], [-8.94, -1.66, 24.57], [-7.23, 0.77, 24.37], [-7.5, -4.25, 24.56], [-5.9, -1.55, 24.38], [-1.38, 0.75, 24.36], [-4.56, 0.74, 24.39], [-2.97, 3.4, 24.36], [-5.34, -3.05, 25.53], [-2.91, 1.58, 25.07], [-5.9, 0.02, 25.56], [-7.86, -4.26, 37.68], [-1.41, -0.55, 37.68], [-4.64, -2.4, 37.61], [-8.03, 0.74, 37.17], [-5.66, 2.11, 37.18], [-2.43, 3.97, 38.02], [-10.04, -0.42, 35.25], [-3.65, 3.27, 35.25], [-6.85, 1.43, 35.4], [-7.28, -0.52, 34.51], [-4.94, 0.83, 34.52], [-1.7, 2.7, 34.57], [-7.85, -4.28, 32.81], [-1.42, -0.52, 32.81], [-4.64, -2.4, 32.81], [-8.04, 0.75, 31.96], [-5.65, 2.09, 31.97], [-2.43, 3.97, 31.96], [-10.06, -0.45, 30.19], [-3.51, 3.3, 30.18], [-6.86, 1.39, 30.27], [-7.32, -0.59, 29.52], [-4.83, 0.98, 29.6], [-1.61, 2.7, 29.33], [-7.73, -2.55, 27.26], [-0.33, 0.25, 27.24], [-3.38, -1.67, 27.43], [-6.74, 1.36, 27.5], [-4.63, 3.24, 26.37], [-7.5, -4.18, 25.9], [-9.33, -1.71, 37.68], [-2.88, 2.0, 37.68], [-6.11, 0.15, 37.61], [-6.56, -1.81, 37.17], [-4.19, -0.44, 37.18], [-0.96, 1.42, 38.02], [-8.56, -2.97, 35.25], [-2.18, 0.72, 35.25], [-5.38, -1.12, 35.4], [-5.81, -3.07, 34.51], [-3.47, -1.72, 34.52], [-0.23, 0.15, 34.57], [-9.32, -1.73, 32.81], [-2.89, 2.03, 32.81], [-6.11, 0.15, 32.81], [-6.57, -1.8, 31.96], [-4.18, -0.45, 31.97], [-0.96, 1.42, 31.96], [-8.59, -3.0, 30.18], [-2.04, 0.72, 30.21], [-5.39, -1.18, 30.25], [-5.86, -3.17, 29.52], [-3.4, -1.68, 29.58], [-0.13, 0.16, 29.29], [-9.16, 0.03, 27.26], [-1.86, 2.86, 27.26], [-4.55, 1.74, 27.67], [-5.39, -1.21, 27.58], [-3.02, 0.41, 27.5], [-8.92, -1.58, 25.93]], "largest_force_eV_per_A": 0.054}, "notes_on_the_results": {"warnings": ["The slab of ZnGa₂O₄ carries a field, by which its levels are put 0.96 eV lower at the interface than in its middle. The values are less sure for that.", "Alone, the slab of ZnGa₂O₄ has states deep in its gap, as a face that isn't fully reconstructed does. Its bare levels, the dipole and the work may therefore be far from a real surface's, and so may the line-up where the crystals hardly bond.", "The joined cell has rearranged, moving an atom of B in Pt₂B by 2.5 Å, and another search could end elsewhere."]}, "run_times": ["structure search with the learned potential PET-MAD and D3 (172 atoms): 590 s on 16 vCPUs (AMD EPYC).", "r²SCAN+rVV10 potentials and edges of a bulk crystal in our DFT code (14 atoms): 4 s on 16 vCPUs (AMD EPYC).", "HSE06 band edges of a bulk crystal in our DFT code (14 atoms): 18 s on 16 vCPUs (Intel Xeon).", "r²SCAN+rVV10 relaxation of a slab in our DFT code, 3 runs (60 to 172 atoms): 81 to 724 s each on 16 vCPUs (AMD EPYC, Intel Xeon).", "r²SCAN+rVV10 single point of a slab in our DFT code (172 atoms): 314 s on 60 vCPUs (AMD EPYC).", "r²SCAN+rVV10 single point of a slab in our DFT code, 2 runs (60 to 112 atoms): 71 to 171 s each on 16 vCPUs (AMD EPYC)."]}